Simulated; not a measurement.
{"material": "P4/nmm BiOI(001) on P6₃mc BeO(10-10)", "family": "junctions of semiconductors and insulators", "design": {"substrate": "BeO", "film": "BiOI", "fit": 1}, "method": "One abrupt interface between two stoichiometric slabs in vacuum, at 0 K, with the film strained to the substrate. Indices are on the axes of each space group's standard setting. Each crystal was relaxed beforehand in r²SCAN+rVV10 in VASP. The learned potential PET-MAD ranked its faces and endings, and with D3 chose the arrangement, and but for magnetic metals and some other magnets set the film's thinning and inner displacements and each slab's far face, which DFT holds as they are. r²SCAN+rVV10 in our DFT code (PAW, 480 eV, dipole correction) relaxed up to 6 Å on each side of the interface, and the same atoms of each slab alone, for up to three pairs of endings. The values are those of the pair with the highest work of separation less the cost of its two cuts, which is the potential's less what the bare slabs gain in DFT. Band edges are those of the unstrained bulk crystals in HSE06, plus any spin–orbit shift, lined up by the atoms' potentials in each slab's middle, and followed to the interface along any field there. The spin–orbit shifts of BiOI are HSE06's own, on that build. They're how far the whole zone's edges move, against the mean potential, when the coupling is turned on.", "check_against_measurements": {"summary": "The valence offsets were compared with published measurements on 103 pairs, whatever face was measured, and the conduction offsets on 40, many of them derived from measured gaps. They were 0.91 and 0.93 eV off (root mean square). Half of the valence offsets were within 0.38 eV, but 19 missed by over 1 eV, and the worst by 3.9 eV. Sorted afterwards, those with a face that is said to be made neutral by a partly filled plane, or with a warning of a field, did no better than predicting no change, and those with a gap of over 6 eV were about 1.2 eV off. The work and the dipole are unchecked. About a fifth of the library was added after this comparison: most of its magnets, ordered alloys and semimetals, every crystal of over 24 atoms, and those with Pr, Nd or a noble gas.", "properties": {"valence offset": {"bar": "missed, with a mean error in a change of 0.92 eV, against a bar of 0.35 and 1.76 for predicting no change", "least_change_taken_as_resolved": "0.95 eV"}, "conduction offset": {"bar": "missed, with a mean error in a change of 0.70 eV, against a bar of 0.35 and 1.42 for predicting no change", "least_change_taken_as_resolved": "0.95 eV"}}}, "warnings": ["Nothing tests how far the two crystals would react in time, or whether this interface could be grown. Other faces, endings or oxygen contents can give very different values."], "caution": "Some of these results are doubtful; see the notes after them.", "substrate": {"formula": "BeO", "space_group": "P6_3mc", "lattice_lengths_A": [2.689, 2.689, 4.366], "face": "(10-10)", "cells_in_the_ending": 1, "outer_planes_before_relaxing": "BeO, BeO at 0.8 Å, BeO at 2.3 Å", "on_the_relaxed_bare_face": "each element's outermost atom lies at a depth of 0.0 Å for O and 0.2 Å for Be", "hse06_gap_eV": 9.59, "r2scan_rvv10_gap_without_spin_orbit_coupling_eV": 8.51, "spin_orbit_coupling_included": false, "bare_ionisation_energy_eV": 8.47, "bare_electron_affinity_eV": -1.12}, "film": {"formula": "BiOI", "space_group": "P4/nmm", "lattice_lengths_A": [3.995, 3.995, 9.234], "face": "(001)", "cells_in_the_ending": 1, "outer_planes_before_relaxing": "I, Bi at 1.8 Å", "on_the_relaxed_bare_face": "each element's outermost atom lies at a depth of 0.0 Å for I, 1.9 Å for Bi and 3.1 Å for O", "note": "The lattice lengths are the unstrained crystal's, and the bare levels the strained film's.", "hse06_gap_eV": 1.89, "r2scan_rvv10_gap_without_spin_orbit_coupling_eV": 1.91, "spin_orbit_coupling_included": true, "bare_ionisation_energy_eV": 6.82, "bare_electron_affinity_eV": 4.93}, "fit": "3 cells of BiOI(001) on 4 of BeO(10-10), with [110] along [1-210], in 47.0 Å² and 148 atoms; the film is strained by +3.0% and −4.8% in the plane and +2.3% along its normal", "values": {"valence_offset_eV": 1.48, "conduction_offset_eV": -6.22, "work_of_separation_J_per_m2": 0.28, "shortest_distance_across_A": 3.44, "interface_dipole_eV": -0.17, "alignment": "straddling (type I), with the lower conduction edge in BiOI and the higher valence edge in BiOI"}, "standard_errors": {}, "definitions": {"valence_offset_eV": "The film's valence edge less the substrate's.", "conduction_offset_eV": "The film's conduction edge less the substrate's.", "work_of_separation_J_per_m2": "The energy to part the interface into two relaxed slabs, with the film still strained.", "shortest_distance_across_A": "The shortest distance between an atom of the substrate and one of the film.", "interface_dipole_eV": "How far joining raises the film's levels against the substrate's, from where a common vacuum level puts them."}, "search": ["the learned potential PET-MAD, with D3's dispersion, relaxed 32 placings, and has a work of separation of 0.29 J/m² for this one", "BeO ends, before relaxing and in one cell of its face, in BeO, BeO at 0.8 Å, BeO at 2.3 Å", "BiOI ends, before relaxing and in one cell of its face, in I, Bi at 1.8 Å"], "other_endings": [], "bonding": "shortest distance across 3.44 Å (I–O, the film's atom first); contacts within 1.17 times their covalent radii and 0.7 Å of both atoms' shortest: none", "structure": {"cell_A": [[-5.377, 0.0, 0.0], [-2.689, -8.732, 0.0], [0.0, 0.0, 48.0]], "symbols": "Be O Be O Be O Be O Be O Be O Be O Be O Be O Be O Be O Be O Be O Be O Be O Be O Be O Be O Be O Be O Be O Be O Be O Be O Be O Be O Be O Be O Be O Be O Be O Be O Be O Be O Be O Be O Be O Be O Be O Be O Be O Be O Be O Be O Be O Be O Be O Be O Be O Be O Be O Be O Be O Be O Be O Be O I Bi O O Bi I I Bi O O Bi I I Bi O O Bi I I Bi O O Bi I I Bi O O Bi I I Bi O O Bi I", "substrate_atoms": 112, "positions_from_the_learned_potential_A": [[-2.69, -0.14, 7.54], [-2.69, -1.62, 7.32], [-4.03, -2.17, 7.95], [-4.04, -3.83, 8.02], [-4.03, -0.02, 9.64], [-4.03, -1.64, 9.61], [-2.69, -2.17, 10.36], [-2.69, -3.83, 10.37], [-2.69, -0.0, 11.92], [-2.69, -1.65, 11.92], [-4.03, -2.18, 12.7], [-4.03, -3.83, 12.7], [-4.03, -0.0, 14.25], [-4.03, -1.65, 14.25], [-2.69, -2.18, 15.03], [-2.69, -3.83, 15.03], [-2.69, -0.0, 16.58], [-2.69, -1.65, 16.58], [-4.03, -2.18, 17.36], [-4.03, -3.83, 17.36], [-6.72, -8.72, 18.92], [-4.03, -1.65, 18.91], [-5.38, -2.2, 19.64], [-5.38, -3.83, 19.67], [-5.38, -8.72, 21.32], [-2.69, -1.65, 21.26], [-4.03, -2.32, 21.74], [-4.03, -3.81, 21.95], [-5.38, -0.14, 7.54], [-5.38, -1.62, 7.32], [-1.35, -2.17, 7.95], [-1.35, -3.83, 8.02], [-1.34, -0.02, 9.64], [-1.35, -1.64, 9.61], [-5.38, -2.17, 10.36], [-5.38, -3.83, 10.37], [-5.38, -0.0, 11.92], [-5.38, -1.65, 11.92], [-1.34, -2.18, 12.7], [-1.34, -3.83, 12.7], [-1.34, -0.0, 14.25], [-1.34, -1.65, 14.25], [-5.38, -2.18, 15.03], [-5.38, -3.83, 15.03], [-5.38, -0.0, 16.58], [-5.38, -1.65, 16.58], [-1.34, -2.18, 17.36], [-1.34, -3.83, 17.36], [-4.03, -8.72, 18.92], [-1.34, -1.65, 18.91], [-2.69, -2.2, 19.64], [-2.69, -3.83, 19.67], [-2.69, -8.72, 21.32], [-5.38, -1.64, 21.27], [-1.34, -2.32, 21.74], [-1.34, -3.81, 21.95], [-2.69, -4.51, 7.54], [-2.69, -5.99, 7.32], [-4.03, -6.54, 7.95], [-4.04, -8.19, 8.02], [-4.03, -4.38, 9.64], [-4.03, -6.01, 9.61], [-2.69, -6.54, 10.36], [-2.69, -8.2, 10.37], [-2.69, -4.37, 11.92], [-2.69, -6.02, 11.92], [-4.03, -6.55, 12.7], [-4.03, -8.2, 12.7], [-4.03, -4.37, 14.25], [-4.03, -6.02, 14.25], [-2.69, -6.55, 15.03], [-2.69, -8.2, 15.03], [-2.69, -4.37, 16.58], [-2.69, -6.02, 16.58], [-4.03, -6.55, 17.36], [-4.03, -8.2, 17.36], [-4.03, -4.36, 18.92], [-4.03, -6.01, 18.91], [-5.38, -6.56, 19.64], [-5.38, -8.19, 19.67], [-2.69, -4.36, 21.32], [-2.69, -6.01, 21.27], [-4.04, -6.69, 21.75], [-4.03, -8.17, 21.95], [-5.38, -4.51, 7.54], [-5.38, -5.99, 7.32], [-6.72, -6.54, 7.95], [-6.72, -8.19, 8.02], [-6.72, -4.38, 9.64], [-6.72, -6.01, 9.61], [-5.38, -6.54, 10.36], [-5.38, -8.2, 10.37], [-5.38, -4.37, 11.92], [-5.38, -6.02, 11.92], [-6.72, -6.55, 12.7], [-6.72, -8.2, 12.7], [-6.72, -4.37, 14.25], [-6.72, -6.02, 14.25], [-5.38, -6.55, 15.03], [-5.38, -8.2, 15.03], [-5.38, -4.37, 16.58], [-5.38, -6.02, 16.58], [-6.72, -6.55, 17.36], [-6.72, -8.2, 17.36], [-1.34, -4.36, 18.92], [-6.72, -6.01, 18.91], [-2.69, -6.57, 19.64], [-2.69, -8.19, 19.67], [-5.38, -4.36, 21.32], [-5.38, -6.01, 21.25], [-6.72, -6.69, 21.75], [-6.72, -8.17, 21.95], [-5.37, -3.04, 40.68], [-5.37, -0.11, 38.79], [-4.03, -1.57, 37.56], [-1.34, -1.57, 37.56], [-5.38, -3.02, 36.33], [-5.37, -0.11, 34.45], [-5.37, -3.03, 31.23], [-5.37, -0.11, 29.35], [-4.03, -1.57, 28.13], [-1.34, -1.57, 28.13], [-5.37, -3.01, 26.89], [-5.37, -0.15, 25.02], [-2.68, -5.95, 40.68], [-2.68, -3.02, 38.79], [-6.72, -4.48, 37.56], [-4.03, -4.48, 37.56], [-2.69, -5.93, 36.33], [-2.68, -3.02, 34.45], [-2.68, -5.94, 31.23], [-2.68, -3.02, 29.35], [-6.72, -4.49, 28.11], [-4.03, -4.49, 28.12], [-2.68, -5.94, 26.9], [-2.68, -3.0, 25.04], [-2.68, -0.12, 40.68], [-5.37, -5.93, 38.79], [-4.03, -7.39, 37.56], [-6.72, -7.39, 37.56], [-2.69, -0.11, 36.33], [-5.37, -5.93, 34.45], [-2.68, -0.12, 31.23], [-5.37, -5.93, 29.35], [-4.03, -7.38, 28.11], [-6.72, -7.39, 28.12], [-2.68, -0.12, 26.87], [-5.37, -5.94, 24.94]], "relaxed_positions_A": [[-2.69, -0.14, 7.54], [-2.69, -1.62, 7.32], [-4.03, -2.17, 7.95], [-4.04, -3.83, 8.02], [-4.03, -0.02, 9.64], [-4.03, -1.64, 9.61], [-2.69, -2.17, 10.36], [-2.69, -3.83, 10.37], [-2.69, -0.0, 11.92], [-2.69, -1.65, 11.92], [-4.03, -2.18, 12.7], [-4.03, -3.83, 12.7], [-4.03, -0.0, 14.25], [-4.03, -1.65, 14.25], [-2.69, -2.18, 15.03], [-2.69, -3.83, 15.03], [-2.69, -0.0, 16.58], [-2.69, -1.65, 16.58], [-4.03, -2.18, 17.36], [-4.03, -3.83, 17.36], [-6.72, -8.72, 18.92], [-4.03, -1.65, 18.91], [-5.38, -2.2, 19.65], [-5.38, -3.83, 19.67], [-5.38, -8.72, 21.34], [-2.69, -1.65, 21.27], [-4.03, -2.32, 21.76], [-4.04, -3.81, 21.96], [-5.38, -0.14, 7.54], [-5.38, -1.62, 7.32], [-1.35, -2.17, 7.95], [-1.35, -3.83, 8.02], [-1.34, -0.02, 9.64], [-1.35, -1.64, 9.61], [-5.38, -2.17, 10.36], [-5.38, -3.83, 10.37], [-5.38, -0.0, 11.92], [-5.38, -1.65, 11.92], [-1.34, -2.18, 12.7], [-1.34, -3.83, 12.7], [-1.34, -0.0, 14.25], [-1.34, -1.65, 14.25], [-5.38, -2.18, 15.03], [-5.38, -3.83, 15.03], [-5.38, -0.0, 16.58], [-5.38, -1.65, 16.58], [-1.34, -2.18, 17.36], [-1.34, -3.83, 17.36], [-4.03, -8.72, 18.92], [-1.34, -1.65, 18.91], [-2.69, -2.2, 19.65], [-2.69, -3.83, 19.67], [-2.69, -8.72, 21.33], [-5.38, -1.65, 21.28], [-1.34, -2.32, 21.76], [-1.34, -3.81, 21.96], [-2.69, -4.51, 7.54], [-2.69, -5.99, 7.32], [-4.03, -6.54, 7.95], [-4.04, -8.19, 8.02], [-4.03, -4.38, 9.64], [-4.03, -6.01, 9.61], [-2.69, -6.54, 10.36], [-2.69, -8.2, 10.37], [-2.69, -4.37, 11.92], [-2.69, -6.02, 11.92], [-4.03, -6.55, 12.7], [-4.03, -8.2, 12.7], [-4.03, -4.37, 14.25], [-4.03, -6.02, 14.25], [-2.69, -6.55, 15.03], [-2.69, -8.2, 15.03], [-2.69, -4.37, 16.58], [-2.69, -6.02, 16.58], [-4.03, -6.55, 17.36], [-4.03, -8.2, 17.36], [-4.03, -4.36, 18.92], [-4.03, -6.01, 18.91], [-5.38, -6.56, 19.65], [-5.38, -8.2, 19.67], [-2.69, -4.36, 21.34], [-2.69, -6.01, 21.28], [-4.04, -6.68, 21.77], [-4.03, -8.17, 21.96], [-5.38, -4.51, 7.54], [-5.38, -5.99, 7.32], [-6.72, -6.54, 7.95], [-6.72, -8.19, 8.02], [-6.72, -4.38, 9.64], [-6.72, -6.01, 9.61], [-5.38, -6.54, 10.36], [-5.38, -8.2, 10.37], [-5.38, -4.37, 11.92], [-5.38, -6.02, 11.92], [-6.72, -6.55, 12.7], [-6.72, -8.2, 12.7], [-6.72, -4.37, 14.25], [-6.72, -6.02, 14.25], [-5.38, -6.55, 15.03], [-5.38, -8.2, 15.03], [-5.38, -4.37, 16.58], [-5.38, -6.02, 16.58], [-6.72, -6.55, 17.36], [-6.72, -8.2, 17.36], [-1.34, -4.36, 18.92], [-6.72, -6.01, 18.91], [-2.69, -6.56, 19.65], [-2.69, -8.19, 19.67], [-5.38, -4.36, 21.33], [-5.38, -6.02, 21.26], [-6.72, -6.68, 21.77], [-6.72, -8.17, 21.96], [-5.37, -3.04, 40.69], [-5.37, -0.11, 38.8], [-4.03, -1.57, 37.57], [-1.34, -1.57, 37.57], [-5.37, -3.02, 36.34], [-5.37, -0.11, 34.46], [-5.37, -3.03, 31.24], [-5.37, -0.11, 29.36], [-4.03, -1.57, 28.14], [-1.34, -1.57, 28.14], [-5.37, -3.01, 26.9], [-5.37, -0.15, 25.05], [-2.68, -5.95, 40.69], [-2.68, -3.02, 38.8], [-6.72, -4.49, 37.57], [-4.03, -4.48, 37.57], [-2.69, -5.94, 36.34], [-2.68, -3.03, 34.46], [-2.68, -5.94, 31.24], [-2.68, -3.02, 29.36], [-6.72, -4.49, 28.12], [-4.03, -4.49, 28.12], [-2.68, -5.94, 26.92], [-2.68, -3.0, 25.05], [-2.68, -0.13, 40.69], [-5.37, -5.93, 38.8], [-4.03, -7.4, 37.57], [-6.72, -7.39, 37.57], [-2.69, -0.11, 36.34], [-5.37, -5.94, 34.46], [-2.68, -0.12, 31.24], [-5.37, -5.93, 29.36], [-4.03, -7.38, 28.12], [-6.72, -7.38, 28.12], [-2.68, -0.12, 26.89], [-5.37, -5.94, 24.95]], "largest_force_eV_per_A": 0.056}, "notes_on_the_results": {"warnings": ["The comparison with measurements had no search of the whole zone, and took every spin–orbit shift from r²SCAN, so it doesn't test how the edges of BiOI are found here."]}, "run_times": ["structure search with the learned potential PET-MAD and D3 (148 atoms): 377 s on 16 vCPUs (AMD EPYC).", "r²SCAN+rVV10 potentials and edges of a bulk crystal in our DFT code, 2 runs (4 to 6 atoms): 3 to 7 s each on 16 vCPUs (AMD EPYC).", "HSE06 band edges of a bulk crystal in our DFT code, 2 runs (4 to 6 atoms): 4 to 9 s each on 16 vCPUs (AMD EPYC, Intel Xeon).", "r²SCAN+rVV10 relaxation of a slab in our DFT code, 3 runs (36 to 148 atoms): 17 to 115 s each on 16 vCPUs (AMD EPYC, Intel Xeon).", "r²SCAN+rVV10 single point of a slab in our DFT code, 3 runs (36 to 148 atoms): 34 to 172 s each on 16 vCPUs (AMD EPYC, Intel Xeon).", "HSE06 band edges of BeO, at listed points and over the zone, in our DFT code (4 atoms): 6 s on 16 vCPUs (AMD EPYC).", "HSE06 band edges of BiOI, at listed points and over the zone, in our DFT code (6 atoms): 17 s on 16 vCPUs (Intel Xeon).", "HSE06 band edges of BiOI over the zone, without and with spin–orbit coupling, each started from r²SCAN, in our DFT code (6 atoms): 41 s on 16 vCPUs (Intel Xeon)."]}